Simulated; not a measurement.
{"series": "Single impacts of Ar at 50 eV on bare Cu(111), aimed at point 1 of an evenly scattered sequence", "what_changes": "the angle from the normal", "about": "These values are gathered from the members' own records, and the series may have further members that aren't given here. A pair of members is compared in the methods that have both. The methods disagree on it if two put it in opposite orders, each by more than any stated margin, and it's otherwise too close to tell if one is within that margin. Signs are counted likewise. A percentage is null where the mean size is within the margin. Agreement between methods doesn't show that they're right.", "quantities": [{"quantity": "the share of its energy that the projectile takes away, in %", "methods_and_checks": ["Each value is from one trajectory of a neutral atom into a slab at rest, by Born–Oppenheimer dynamics in VASP in the functional that is named. In r²SCAN this method passed our check against measured scattering and trapping of noble gases on Pt and W, which doesn't test damage or sputtering. The periodic cells are small, which can change what leaves and the damage. Such cells were tested against much larger ones with Ar, on a learned potential. Where either cell lost an atom off its top, both lost as many in about 70%. The counts of broken bonds differed by 28% of their mean. Bonds are judged by distance."], "members": [{"member": "0°", "note": "In r²SCAN: The Ar is reflected, and keeps 4.93 eV (9.9% of its energy). Nothing else leaves within 531 fs. Once relaxed, atoms of the slab that have moved by over 1 Å: 3 Cu (the deepest began level with the host's top), of which 2 took a like atom's place. The furthest move is 4.31 Å. Bonds between its remaining atoms that are broken: 18 Cu–Cu. New ones: 13 Cu–Cu (2.32 to 2.60 Å).", "r²SCAN": 9.9, "PBEsol": 8.2, "RPBE": 9.6}, {"member": "30°", "note": "In r²SCAN: The Ar is reflected, and keeps 13.74 eV (27.5% of its energy). Nothing else leaves within 214 fs. Once relaxed, atoms of the slab that have moved by over 1 Å: 4 Cu (the deepest began 2.1 Å beneath the host's top), of which 3 took a like atom's place. The furthest move is 2.50 Å. Bonds between its remaining atoms that are broken: 22 Cu–Cu. New ones: 16 Cu–Cu (2.51 to 2.59 Å).", "r²SCAN": 27.5}, {"member": "55°", "note": "In r²SCAN: The Ar is reflected, and keeps 33.70 eV (67.4% of its energy). Nothing else leaves within 196 fs. No bond is left broken or new.", "r²SCAN": 67.4}, {"member": "75°", "note": "In r²SCAN: The Ar is reflected, and keeps 48.18 eV (96.4% of its energy). Nothing else leaves within 208 fs. No bond is left broken or new.", "r²SCAN": 96.4}]}, {"quantity": "the projectile's greatest depth beneath the host's highest atom, in Å", "methods_and_checks": ["Each value is from one trajectory of a neutral atom into a slab at rest, by Born–Oppenheimer dynamics in VASP in the functional that is named. In r²SCAN this method passed our check against measured scattering and trapping of noble gases on Pt and W, which doesn't test damage or sputtering."], "members": [{"member": "0°", "r²SCAN": -0.52, "PBEsol": -0.49, "RPBE": -0.51}, {"member": "30°", "r²SCAN": -1.09}, {"member": "55°", "r²SCAN": -1.21}, {"member": "75°", "r²SCAN": -1.67}]}, {"quantity": "the greatest kinetic energy of any of the slab's atoms, in eV", "methods_and_checks": ["Each value is from one trajectory of a neutral atom into a slab at rest, by Born–Oppenheimer dynamics in VASP in the functional that is named. In r²SCAN this method passed our check against measured scattering and trapping of noble gases on Pt and W, which doesn't test damage or sputtering."], "members": [{"member": "0°", "r²SCAN": 24.79, "PBEsol": 24.53, "RPBE": 24.68}, {"member": "30°", "r²SCAN": 32.44}, {"member": "55°", "r²SCAN": 9.07}, {"member": "75°", "r²SCAN": 0.98}]}, {"quantity": "the potential energy at the step with the greatest force on the projectile, in eV", "methods_and_checks": ["Single points in VASP on structures from one r²SCAN trajectory for each member, counted from the slab at rest and the projectile far away. All the methods share those structures, and what an impact leaves is partly chance, so their agreement doesn't make a jump between members a trend. No such energy has been checked against a measurement."], "members": [{"member": "0°", "r²SCAN": 23.87, "r²SCAN+rVV10": 23.65, "PBEsol": 23.02, "RPBE": 24.98}, {"member": "30°", "r²SCAN": 27.61, "r²SCAN+rVV10": 27.4, "PBEsol": 26.79, "RPBE": 28.59}, {"member": "55°", "r²SCAN": 13.04, "r²SCAN+rVV10": 12.82, "PBEsol": 12.46, "RPBE": 14.24}, {"member": "75°", "r²SCAN": 3.9, "r²SCAN+rVV10": 3.71, "PBEsol": 3.61, "RPBE": 4.75}], "agreement": {"margin": 0.2, "all methods": {"on_each_member's_sign": {"agree": 4, "disagree": 0}, "on_each_pair's_order": {"agree": 6, "disagree": 0}}, "r²SCAN+rVV10 against r²SCAN": {"on_each_member's_sign": {"agree": 4, "disagree": 0}, "on_each_pair's_order": {"agree": 6, "disagree": 0}, "mean_difference": -0.21, "mean_absolute_difference_as_percent_of_the_mean_size": 1.2, "mean_absolute_difference_in_changes_between_members_as_percent_of_their_mean_size": 0.1}, "PBEsol against r²SCAN": {"on_each_member's_sign": {"agree": 4, "disagree": 0}, "on_each_pair's_order": {"agree": 6, "disagree": 0}, "mean_difference": -0.635, "mean_absolute_difference_as_percent_of_the_mean_size": 3.7, "mean_absolute_difference_in_changes_between_members_as_percent_of_their_mean_size": 2.3}, "RPBE against r²SCAN": {"on_each_member's_sign": {"agree": 4, "disagree": 0}, "on_each_pair's_order": {"agree": 6, "disagree": 0}, "mean_difference": 1.04, "mean_absolute_difference_as_percent_of_the_mean_size": 6.1, "mean_absolute_difference_in_changes_between_members_as_percent_of_their_mean_size": 1.4}}}, {"quantity": "the lasting energy of the relaxed slab and of all that left it, in eV", "methods_and_checks": ["Single points in VASP on structures from one r²SCAN trajectory for each member, counted from the slab at rest and the projectile far away. All the methods share those structures, and what an impact leaves is partly chance, so their agreement doesn't make a jump between members a trend. No such energy has been checked against a measurement. The periodic cells are small, which can change what leaves and the damage. Such cells were tested against much larger ones with Ar, on a learned potential. Where either cell lost an atom off its top, both lost as many in about 70%. The counts of broken bonds differed by 28% of their mean. Bonds are judged by distance."], "members": [{"member": "0°", "note": "One k-point couples the damage to its periodic images, so each method's value includes +0.22 eV, by which a shifted 2×2 mesh changes r²SCAN's on the same structures.", "r²SCAN": 1.81, "r²SCAN+rVV10": 1.89, "PBEsol": 1.93, "RPBE": 1.37}, {"member": "30°", "note": "One k-point couples the damage to its periodic images, so each method's value includes +0.20 eV, by which a shifted 2×2 mesh changes r²SCAN's on the same structures.", "r²SCAN": 1.82, "r²SCAN+rVV10": 1.91, "PBEsol": 1.93, "RPBE": 1.32}, {"member": "55°", "note": "No bond is left broken or new."}, {"member": "75°", "note": "No bond is left broken or new."}], "agreement": {"margin": 0.3, "all methods": {"on_each_member's_sign": {"agree": 2, "disagree": 0}, "on_each_pair's_order": {"agree": 0, "disagree": 0, "too_close_to_tell": 1}}, "r²SCAN+rVV10 against r²SCAN": {"on_each_member's_sign": {"agree": 2, "disagree": 0}, "on_each_pair's_order": {"agree": 0, "disagree": 0, "too_close_to_tell": 1}, "mean_difference": 0.085, "mean_absolute_difference_as_percent_of_the_mean_size": 4.7, "mean_absolute_difference_in_changes_between_members_as_percent_of_their_mean_size": null}, "PBEsol against r²SCAN": {"on_each_member's_sign": {"agree": 2, "disagree": 0}, "on_each_pair's_order": {"agree": 0, "disagree": 0, "too_close_to_tell": 1}, "mean_difference": 0.115, "mean_absolute_difference_as_percent_of_the_mean_size": 6.3, "mean_absolute_difference_in_changes_between_members_as_percent_of_their_mean_size": null}, "RPBE against r²SCAN": {"on_each_member's_sign": {"agree": 2, "disagree": 0}, "on_each_pair's_order": {"agree": 0, "disagree": 0, "too_close_to_tell": 1}, "mean_difference": -0.47, "mean_absolute_difference_as_percent_of_the_mean_size": 25.9, "mean_absolute_difference_in_changes_between_members_as_percent_of_their_mean_size": null}}}]}